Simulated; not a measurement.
{"title": "Electromigration through the bulk of ScSi: activation energies and diffusion coefficients", "crystal": {"formula": "ScSi", "structure": "CrB type", "space group": "Cmcm (63)", "r²SCAN conventional cell's edges in Å, and its angles": [3.992, 9.892, 3.663, 90.0, 90.0, 90.0]}, "method": "Plane-wave PAW DFT in our DFT code, in a periodic cell of 96 sites, at the perfect crystal's lattice at 0 K, with no spin–orbit coupling or zero-point energy. The learned potential PET-MAD proposed the starting structures, and gives none of the values. Structures and vibrations are r²SCAN's, without spin, with 0.25 eV of Gaussian smearing and k-points about 0.25 Å⁻¹ apart. Energies are single points on an interpolated mesh that is three times as fine, extrapolated from 0.15 eV of smearing to none, each with a search for lower electronic and magnetic states at 0.39 Å⁻¹. PBEsol and RPBE take those structures, scaled to their own volumes of the crystal. The smooth cutoff's middle is 360 eV in r²SCAN and 360 eV in the others. Each energy is corrected to zero pressure, by r²SCAN's stress and bulk modulus. Saddles are from climbing-image elastic bands, and each carrier counts only the lowest routes that were found.", "lab_check": "This method missed its lab check. The main method differed from the measured values of 12 energies of vacancies' formation and migration by 12% on average; 5 elements' activation energies of self-diffusion by 3% on average; 5 elements' diffusion coefficients at high temperatures by a factor of 6.9 on average (all too low); 7 tracers' activation energies in compounds by 27% on average (5 too high); and 4 tracers' diffusion coefficients in compounds by a factor of 110 on average (all too low). Those are in Al, Co, Cu, Mo, MoSi2, Ni2Si, Ni3Al, NiAl, TiAl and W, and we found no firm value for Ru, Rh or Ir. Only the compounds' tracers were outside our limits. Compounds were taken as exactly stoichiometric, though a slight excess of one element can move their energies by more than these misses.", "our_tests": "In r²SCAN, in five or six crystals of high symmetry, cells of over twice the size moved 24 single defects' formation energies by 2% on average (0.13 eV at most), and 10 vacancies' barriers by 2% (0.08 eV). One of those cells' 9 searches for an interstitial missed its lowest form, by 0.2 eV. Denser k-points moved such energies by under 1% on average, and prefactors by up to threefold. A second search, on another potential, repeated 20 of 20 defects' barriers, and VASP's single points differed on 13 by under 1% on average (0.04 eV at most). A search can still miss a lower form or route. ", "about": "A current moves atoms by biasing their diffusion, and this gives that diffusion through the bulk, from the listed carriers alone. Their walks' count of parallel paths can be threefold off. A narrow line's surfaces and boundaries are usually faster. An activation energy is the slope of an Arrhenius plot at 300 °C, and includes the carrier's formation. An element's D is its drift speed under a unit force on its atoms, times kT. It counts only net transport. Cycles that swap like atoms add nothing to it, so a tracer can diffuse many times faster, with a lower activation energy. The faster element's drift first changes the composition, while a void needs whole formula units to leave, whose D is that with the composition kept. The divacancy has one vacancy of each element, and an antisite's vacancy is on the sites that the antisite has joined. Defects are dilute and in equilibrium, which a real film may be far from at 400 °C or less. All methods take their entropies from r²SCAN's classical harmonic vibrations, with any under 1.0 THz raised to that, and with an even thermal expansion to first order. Electrons' and spins' entropies are left out. A compound's formation energies are effective ones: the slope of the Arrhenius plot of a defect's number at 300 °C, at a fixed composition, which is about zero for the defect that holds an excess. An excess of either element is held in solution, though a real crystal may shed it as another phase. The temperatures stand for a working chip, an accelerated test and the hottest step in making its wiring, at zero pressure. The current's force isn't calculated here.", "carriers that rest as other defects, in r²SCAN": {"Si antisite with a vacancy": "2 × Sc vacancy and Si interstitial"}, "by composition": {"stoichiometric": {"along a": {"each carrier's activation energy at its limiting saddle, eV": {"Sc vacancy": {"r²SCAN": 4.36, "PBEsol": 4.5, "RPBE": 4.03}, "Si vacancy": {"r²SCAN": 6.08, "PBEsol": 6.25, "RPBE": 5.59}, "Sc antisite with a vacancy": {"r²SCAN": 8.32, "PBEsol": 8.55, "RPBE": 7.73}, "Si antisite with a vacancy": {"r²SCAN": 6.6, "PBEsol": 6.44, "RPBE": 5.96}, "divacancy": {"r²SCAN": 5.46, "PBEsol": 5.51, "RPBE": 4.95}, "Sc interstitial": {"r²SCAN": 6.59, "PBEsol": 6.27, "RPBE": 6.29}, "Si interstitial": {"r²SCAN": 4.82, "PBEsol": 4.57, "RPBE": 4.46}}, "Sc": {"set mainly, in r²SCAN at 300 °C, by the": "Sc vacancy", "activation energy, eV": {"r²SCAN": 4.36, "PBEsol": 4.5, "RPBE": 4.03, "spread": "0.48 eV, or 11% of their mean size"}, "r²SCAN prefactor, cm²/s": 0.5, "r²SCAN activation volume, in atoms' volumes": 1.23, "log10 of D, in cm²/s": {"100 °C": {"r²SCAN": -59.2, "PBEsol": -61.2, "RPBE": -54.7, "spread": 6.5}, "300 °C": {"r²SCAN": -38.6, "PBEsol": -40.0, "RPBE": -35.7, "spread": 4.3}, "400 °C": {"r²SCAN": -32.9, "PBEsol": -34.1, "RPBE": -30.4, "spread": 3.7}}}, "Si": {"set mainly, in r²SCAN at 300 °C, by the": "Si interstitial", "activation energy, eV": {"r²SCAN": 4.82, "PBEsol": 4.57, "RPBE": 4.46, "spread": "0.37 eV, or 8% of their mean size"}, "r²SCAN prefactor, cm²/s": 6.0, "r²SCAN activation volume, in atoms' volumes": 0.33, "log10 of D, in cm²/s": {"100 °C": {"r²SCAN": -64.4, "PBEsol": -61.1, "RPBE": -59.5, "spread": 4.9}, "300 °C": {"r²SCAN": -41.7, "PBEsol": -39.5, "RPBE": -38.4, "spread": 3.3}, "400 °C": {"r²SCAN": -35.4, "PBEsol": -33.6, "RPBE": -32.6, "spread": 2.8}}}, "whole formula units": {"set mainly, in r²SCAN at 300 °C, by the": "Si interstitial", "activation energy, eV": {"r²SCAN": 4.82, "PBEsol": 4.52, "RPBE": 4.46, "spread": "0.37 eV, or 8% of their mean size"}, "r²SCAN prefactor, cm²/s": 10.0, "r²SCAN activation volume, in atoms' volumes": 0.33, "log10 of D, in cm²/s": {"100 °C": {"r²SCAN": -64.1, "PBEsol": -61.2, "RPBE": -59.1, "spread": 5.0}, "300 °C": {"r²SCAN": -41.4, "PBEsol": -39.8, "RPBE": -38.1, "spread": 3.3}, "400 °C": {"r²SCAN": -35.1, "PBEsol": -33.9, "RPBE": -32.3, "spread": 2.8}}}}, "along b": {"each carrier's activation energy at its limiting saddle, eV": {"Sc vacancy": {"r²SCAN": 4.99, "PBEsol": 5.08, "RPBE": 4.58}, "Si vacancy": {"r²SCAN": 6.18, "PBEsol": 6.35, "RPBE": 5.69}, "Sc antisite with a vacancy": {"r²SCAN": 8.79, "PBEsol": 8.87, "RPBE": 8.15}, "Si antisite with a vacancy": {"r²SCAN": 6.92, "PBEsol": 6.66, "RPBE": 6.25}, "divacancy": {"r²SCAN": 5.48, "PBEsol": 5.77, "RPBE": 5.06}, "Sc interstitial": {"r²SCAN": 7.48, "PBEsol": 7.22, "RPBE": 7.09}, "Si interstitial": {"r²SCAN": 5.14, "PBEsol": 4.97, "RPBE": 4.75}}, "Sc": {"set mainly, in r²SCAN at 300 °C, by the": "Sc vacancy", "activation energy, eV": {"r²SCAN": 4.99, "PBEsol": 5.08, "RPBE": 4.58, "spread": "0.50 eV, or 10% of their mean size"}, "r²SCAN prefactor, cm²/s": 5.0, "r²SCAN activation volume, in atoms' volumes": 1.45, "log10 of D, in cm²/s": {"100 °C": {"r²SCAN": -66.7, "PBEsol": -68.0, "RPBE": -61.2, "spread": 6.8}, "300 °C": {"r²SCAN": -43.2, "PBEsol": -44.1, "RPBE": -39.6, "spread": 4.5}, "400 °C": {"r²SCAN": -36.7, "PBEsol": -37.4, "RPBE": -33.6, "spread": 3.8}}}, "Si": {"set mainly, in r²SCAN at 300 °C, by the": "Si interstitial", "activation energy, eV": {"r²SCAN": 5.14, "PBEsol": 4.97, "RPBE": 4.75, "spread": "0.38 eV, or 8% of their mean size"}, "r²SCAN prefactor, cm²/s": 20.0, "r²SCAN activation volume, in atoms' volumes": 0.54, "log10 of D, in cm²/s": {"100 °C": {"r²SCAN": -68.2, "PBEsol": -66.0, "RPBE": -63.0, "spread": 5.2}, "300 °C": {"r²SCAN": -43.9, "PBEsol": -42.5, "RPBE": -40.6, "spread": 3.3}, "400 °C": {"r²SCAN": -37.2, "PBEsol": -36.1, "RPBE": -34.4, "spread": 2.8}}}, "whole formula units": {"set mainly, in r²SCAN at 300 °C, by the": "Si interstitial", "activation energy, eV": {"r²SCAN": 5.11, "PBEsol": 5.08, "RPBE": 4.74, "spread": "0.38 eV, or 8% of their mean size"}, "r²SCAN prefactor, cm²/s": 20.0, "r²SCAN activation volume, in atoms' volumes": 0.68, "log10 of D, in cm²/s": {"100 °C": {"r²SCAN": -67.9, "PBEsol": -67.7, "RPBE": -62.7, "spread": 5.2}, "300 °C": {"r²SCAN": -43.7, "PBEsol": -43.8, "RPBE": -40.3, "spread": 3.5}, "400 °C": {"r²SCAN": -37.0, "PBEsol": -37.1, "RPBE": -34.1, "spread": 3.0}}}}, "along c": {"each carrier's activation energy at its limiting saddle, eV": {"Sc vacancy": {"r²SCAN": 4.36, "PBEsol": 4.5, "RPBE": 4.03}, "Si vacancy": {"r²SCAN": 2.81, "PBEsol": 2.86, "RPBE": 2.54}, "Sc antisite with a vacancy": {"r²SCAN": 6.97, "PBEsol": 7.04, "RPBE": 6.44}, "Si antisite with a vacancy": {"r²SCAN": 6.6, "PBEsol": 6.44, "RPBE": 5.96}, "divacancy": {"r²SCAN": 4.8, "PBEsol": 5.01, "RPBE": 4.41}, "Sc interstitial": {"r²SCAN": 6.64, "PBEsol": 6.3, "RPBE": 6.35}, "Si interstitial": {"r²SCAN": 4.64, "PBEsol": 4.48, "RPBE": 4.31}}, "Sc": {"set mainly, in r²SCAN at 300 °C, by the": "Sc vacancy", "activation energy, eV": {"r²SCAN": 4.36, "PBEsol": 4.51, "RPBE": 4.03, "spread": "0.48 eV, or 11% of their mean size"}, "r²SCAN prefactor, cm²/s": 0.4, "r²SCAN activation volume, in atoms' volumes": 1.23, "log10 of D, in cm²/s": {"100 °C": {"r²SCAN": -59.3, "PBEsol": -61.3, "RPBE": -54.8, "spread": 6.5}, "300 °C": {"r²SCAN": -38.7, "PBEsol": -40.0, "RPBE": -35.8, "spread": 4.2}, "400 °C": {"r²SCAN": -33.0, "PBEsol": -34.1, "RPBE": -30.5, "spread": 3.6}}}, "Si": {"set mainly, in r²SCAN at 300 °C, by the": "Si vacancy", "activation energy, eV": {"r²SCAN": 2.81, "PBEsol": 2.86, "RPBE": 2.54, "spread": "0.32 eV, or 12% of their mean size"}, "r²SCAN prefactor, cm²/s": 0.05, "r²SCAN activation volume, in atoms' volumes": 0.84, "log10 of D, in cm²/s": {"100 °C": {"r²SCAN": -39.2, "PBEsol": -39.8, "RPBE": -35.6, "spread": 4.2}, "300 °C": {"r²SCAN": -26.0, "PBEsol": -26.4, "RPBE": -23.6, "spread": 2.8}, "400 °C": {"r²SCAN": -22.3, "PBEsol": -22.6, "RPBE": -20.3, "spread": 2.3}}}, "whole formula units": {"set mainly, in r²SCAN at 300 °C, by the": "Sc vacancy", "activation energy, eV": {"r²SCAN": 4.36, "PBEsol": 4.51, "RPBE": 4.03, "spread": "0.48 eV, or 11% of their mean size"}, "r²SCAN prefactor, cm²/s": 0.9, "r²SCAN activation volume, in atoms' volumes": 1.23, "log10 of D, in cm²/s": {"100 °C": {"r²SCAN": -59.0, "PBEsol": -61.0, "RPBE": -54.5, "spread": 6.5}, "300 °C": {"r²SCAN": -38.4, "PBEsol": -39.7, "RPBE": -35.5, "spread": 4.2}, "400 °C": {"r²SCAN": -32.7, "PBEsol": -33.8, "RPBE": -30.2, "spread": 3.6}}}}}, "0.2 at.% more Sc": {"along a": {"each carrier's activation energy at its limiting saddle, eV": {"Sc vacancy": {"r²SCAN": 6.03, "PBEsol": 6.23, "RPBE": 5.6}, "Si vacancy": {"r²SCAN": 4.41, "PBEsol": 4.52, "RPBE": 4.02}, "Sc antisite with a vacancy": {"r²SCAN": 3.31, "PBEsol": 3.36, "RPBE": 3.02}, "Si antisite with a vacancy": {"r²SCAN": 11.62, "PBEsol": 11.62, "RPBE": 10.67}, "divacancy": {"r²SCAN": 5.46, "PBEsol": 5.51, "RPBE": 4.95}, "Sc interstitial": {"r²SCAN": 4.91, "PBEsol": 4.54, "RPBE": 4.72}, "Si interstitial": {"r²SCAN": 6.49, "PBEsol": 6.3, "RPBE": 6.03}}, "Sc": {"set mainly, in r²SCAN at 300 °C, by the": "Sc antisite with a vacancy", "activation energy, eV": {"r²SCAN": 3.31, "PBEsol": 3.36, "RPBE": 3.02, "spread": "0.34 eV, or 11% of their mean size"}, "r²SCAN prefactor, cm²/s": 0.002, "r²SCAN activation volume, in atoms' volumes": 0.9, "log10 of D, in cm²/s": {"100 °C": {"r²SCAN": -47.4, "PBEsol": -48.1, "RPBE": -43.6, "spread": 4.5}, "300 °C": {"r²SCAN": -31.8, "PBEsol": -32.2, "RPBE": -29.3, "spread": 2.9}, "400 °C": {"r²SCAN": -27.5, "PBEsol": -27.9, "RPBE": -25.4, "spread": 2.5}}}, "Si": {"set mainly, in r²SCAN at 300 °C, by the": "Sc antisite with a vacancy", "activation energy, eV": {"r²SCAN": 3.31, "PBEsol": 3.36, "RPBE": 3.02, "spread": "0.34 eV, or 11% of their mean size"}, "r²SCAN prefactor, cm²/s": 0.007, "r²SCAN activation volume, in atoms' volumes": 0.9, "log10 of D, in cm²/s": {"100 °C": {"r²SCAN": -46.8, "PBEsol": -47.5, "RPBE": -43.0, "spread": 4.5}, "300 °C": {"r²SCAN": -31.2, "PBEsol": -31.6, "RPBE": -28.7, "spread": 2.9}, "400 °C": {"r²SCAN": -26.9, "PBEsol": -27.3, "RPBE": -24.8, "spread": 2.5}}}, "whole formula units": {"set mainly, in r²SCAN at 300 °C, by the": "Si vacancy", "activation energy, eV": {"r²SCAN": 4.42, "PBEsol": 4.54, "RPBE": 4.04, "spread": "0.50 eV, or 12% of their mean size"}, "r²SCAN prefactor, cm²/s": 0.07, "r²SCAN activation volume, in atoms' volumes": 1.35, "log10 of D, in cm²/s": {"100 °C": {"r²SCAN": -60.9, "PBEsol": -62.1, "RPBE": -55.7, "spread": 6.4}, "300 °C": {"r²SCAN": -40.1, "PBEsol": -40.8, "RPBE": -36.7, "spread": 4.1}, "400 °C": {"r²SCAN": -34.3, "PBEsol": -34.9, "RPBE": -31.4, "spread": 3.5}}}}, "along b": {"each carrier's activation energy at its limiting saddle, eV": {"Sc vacancy": {"r²SCAN": 6.66, "PBEsol": 6.81, "RPBE": 6.15}, "Si vacancy": {"r²SCAN": 4.5, "PBEsol": 4.62, "RPBE": 4.12}, "Sc antisite with a vacancy": {"r²SCAN": 3.78, "PBEsol": 3.68, "RPBE": 3.45}, "Si antisite with a vacancy": {"r²SCAN": 11.94, "PBEsol": 11.85, "RPBE": 10.96}, "divacancy": {"r²SCAN": 5.48, "PBEsol": 5.77, "RPBE": 5.06}, "Sc interstitial": {"r²SCAN": 5.81, "PBEsol": 5.49, "RPBE": 5.52}, "Si interstitial": {"r²SCAN": 6.81, "PBEsol": 6.7, "RPBE": 6.32}}, "Sc": {"set mainly, in r²SCAN at 300 °C, by the": "Sc antisite with a vacancy", "activation energy, eV": {"r²SCAN": 3.79, "PBEsol": 3.68, "RPBE": 3.46, "spread": "0.33 eV, or 9% of their mean size"}, "r²SCAN prefactor, cm²/s": 0.01, "r²SCAN activation volume, in atoms' volumes": 0.87, "log10 of D, in cm²/s": {"100 °C": {"r²SCAN": -53.1, "PBEsol": -51.9, "RPBE": -48.7, "spread": 4.4}, "300 °C": {"r²SCAN": -35.3, "PBEsol": -34.6, "RPBE": -32.4, "spread": 2.9}, "400 °C": {"r²SCAN": -30.3, "PBEsol": -29.8, "RPBE": -27.9, "spread": 2.4}}}, "Si": {"set mainly, in r²SCAN at 300 °C, by the": "Sc antisite with a vacancy", "activation energy, eV": {"r²SCAN": 3.79, "PBEsol": 3.68, "RPBE": 3.46, "spread": "0.33 eV, or 9% of their mean size"}, "r²SCAN prefactor, cm²/s": 0.05, "r²SCAN activation volume, in atoms' volumes": 0.87, "log10 of D, in cm²/s": {"100 °C": {"r²SCAN": -52.5, "PBEsol": -51.3, "RPBE": -48.1, "spread": 4.4}, "300 °C": {"r²SCAN": -34.7, "PBEsol": -34.0, "RPBE": -31.8, "spread": 2.9}, "400 °C": {"r²SCAN": -29.7, "PBEsol": -29.2, "RPBE": -27.3, "spread": 2.4}}}, "whole formula units": {"set mainly, in r²SCAN at 300 °C, by the": "Si vacancy", "activation energy, eV": {"r²SCAN": 4.5, "PBEsol": 4.62, "RPBE": 4.12, "spread": "0.51 eV, or 11% of their mean size"}, "r²SCAN prefactor, cm²/s": 0.3, "r²SCAN activation volume, in atoms' volumes": 1.35, "log10 of D, in cm²/s": {"100 °C": {"r²SCAN": -61.4, "PBEsol": -63.0, "RPBE": -56.2, "spread": 6.8}, "300 °C": {"r²SCAN": -40.1, "PBEsol": -41.2, "RPBE": -36.8, "spread": 4.4}, "400 °C": {"r²SCAN": -34.3, "PBEsol": -35.2, "RPBE": -31.4, "spread": 3.8}}}}, "along c": {"each carrier's activation energy at its limiting saddle, eV": {"Sc vacancy": {"r²SCAN": 6.03, "PBEsol": 6.23, "RPBE": 5.6}, "Si vacancy": {"r²SCAN": 1.14, "PBEsol": 1.13, "RPBE": 0.97}, "Sc antisite with a vacancy": {"r²SCAN": 1.95, "PBEsol": 1.85, "RPBE": 1.74}, "Si antisite with a vacancy": {"r²SCAN": 11.62, "PBEsol": 11.62, "RPBE": 10.67}, "divacancy": {"r²SCAN": 4.8, "PBEsol": 5.01, "RPBE": 4.41}, "Sc interstitial": {"r²SCAN": 4.97, "PBEsol": 4.57, "RPBE": 4.78}, "Si interstitial": {"r²SCAN": 6.31, "PBEsol": 6.21, "RPBE": 5.88}}, "Sc": {"set mainly, in r²SCAN at 300 °C, by the": "Sc antisite with a vacancy", "activation energy, eV": {"r²SCAN": 1.97, "PBEsol": 1.87, "RPBE": 1.76, "spread": "0.20 eV, or 11% of their mean size"}, "r²SCAN prefactor, cm²/s": 0.0001, "r²SCAN activation volume, in atoms' volumes": 0.28, "log10 of D, in cm²/s": {"100 °C": {"r²SCAN": -30.4, "PBEsol": -29.0, "RPBE": -27.7, "spread": 2.7}, "300 °C": {"r²SCAN": -21.2, "PBEsol": -20.2, "RPBE": -19.4, "spread": 1.8}, "400 °C": {"r²SCAN": -18.6, "PBEsol": -17.8, "RPBE": -17.1, "spread": 1.5}}}, "Si": {"set mainly, in r²SCAN at 300 °C, by the": "Si vacancy", "activation energy, eV": {"r²SCAN": 1.14, "PBEsol": 1.13, "RPBE": 0.97, "spread": "0.17 eV, or 16% of their mean size"}, "r²SCAN prefactor, cm²/s": 0.001, "r²SCAN activation volume, in atoms' volumes": 0.4, "log10 of D, in cm²/s": {"100 °C": {"r²SCAN": -18.2, "PBEsol": -18.1, "RPBE": -16.0, "spread": 2.2}, "300 °C": {"r²SCAN": -12.9, "PBEsol": -12.8, "RPBE": -11.4, "spread": 1.5}, "400 °C": {"r²SCAN": -11.4, "PBEsol": -11.3, "RPBE": -10.1, "spread": 1.3}}}, "whole formula units": {"set mainly, in r²SCAN at 300 °C, by the": "Sc antisite with a vacancy", "activation energy, eV": {"r²SCAN": 1.97, "PBEsol": 1.87, "RPBE": 1.76, "spread": "0.20 eV, or 11% of their mean size"}, "r²SCAN prefactor, cm²/s": 0.0003, "r²SCAN activation volume, in atoms' volumes": 0.28, "log10 of D, in cm²/s": {"100 °C": {"r²SCAN": -30.1, "PBEsol": -28.7, "RPBE": -27.4, "spread": 2.7}, "300 °C": {"r²SCAN": -20.9, "PBEsol": -19.9, "RPBE": -19.1, "spread": 1.8}, "400 °C": {"r²SCAN": -18.3, "PBEsol": -17.5, "RPBE": -16.8, "spread": 1.5}}}}}, "0.2 at.% more Si": {"along a": {"each carrier's activation energy at its limiting saddle, eV": {"Sc vacancy": {"r²SCAN": 2.87, "PBEsol": 3.2, "RPBE": 2.71}, "Si vacancy": {"r²SCAN": 7.57, "PBEsol": 7.56, "RPBE": 6.91}, "Sc antisite with a vacancy": {"r²SCAN": 12.8, "PBEsol": 12.47, "RPBE": 11.69}, "Si antisite with a vacancy": {"r²SCAN": 2.13, "PBEsol": 2.51, "RPBE": 2.0}, "divacancy": {"r²SCAN": 5.46, "PBEsol": 5.51, "RPBE": 4.95}, "Sc interstitial": {"r²SCAN": 8.08, "PBEsol": 7.58, "RPBE": 7.61}, "Si interstitial": {"r²SCAN": 3.33, "PBEsol": 3.27, "RPBE": 3.14}}, "Sc": {"set mainly, in r²SCAN at 300 °C, by the": "Si antisite with a vacancy", "activation energy, eV": {"r²SCAN": 2.13, "PBEsol": 2.51, "RPBE": 2.0, "spread": "0.51 eV, or 23% of their mean size"}, "r²SCAN prefactor, cm²/s": 4e-06, "r²SCAN activation volume, in atoms' volumes": 1.29, "log10 of D, in cm²/s": {"100 °C": {"r²SCAN": -34.2, "PBEsol": -39.3, "RPBE": -32.5, "spread": 6.8}, "300 °C": {"r²SCAN": -24.2, "PBEsol": -27.5, "RPBE": -23.0, "spread": 4.5}, "400 °C": {"r²SCAN": -21.4, "PBEsol": -24.2, "RPBE": -20.4, "spread": 3.8}}}, "Si": {"set mainly, in r²SCAN at 300 °C, by the": "Si antisite with a vacancy", "activation energy, eV": {"r²SCAN": 2.13, "PBEsol": 2.51, "RPBE": 2.0, "spread": "0.51 eV, or 23% of their mean size"}, "r²SCAN prefactor, cm²/s": 9e-07, "r²SCAN activation volume, in atoms' volumes": 1.29, "log10 of D, in cm²/s": {"100 °C": {"r²SCAN": -34.8, "PBEsol": -39.9, "RPBE": -33.1, "spread": 6.8}, "300 °C": {"r²SCAN": -24.8, "PBEsol": -28.1, "RPBE": -23.6, "spread": 4.5}, "400 °C": {"r²SCAN": -22.0, "PBEsol": -24.8, "RPBE": -21.0, "spread": 3.8}}}, "whole formula units": {"set mainly, in r²SCAN at 300 °C, by the": "Sc vacancy", "activation energy, eV": {"r²SCAN": 2.87, "PBEsol": 3.26, "RPBE": 2.71, "spread": "0.55 eV, or 19% of their mean size"}, "r²SCAN prefactor, cm²/s": 0.0006, "r²SCAN activation volume, in atoms' volumes": 1.24, "log10 of D, in cm²/s": {"100 °C": {"r²SCAN": -42.0, "PBEsol": -45.7, "RPBE": -39.8, "spread": 5.9}, "300 °C": {"r²SCAN": -28.5, "PBEsol": -30.3, "RPBE": -27.1, "spread": 3.2}, "400 °C": {"r²SCAN": -24.7, "PBEsol": -26.1, "RPBE": -23.5, "spread": 2.6}}}}, "along b": {"each carrier's activation energy at its limiting saddle, eV": {"Sc vacancy": {"r²SCAN": 3.5, "PBEsol": 3.77, "RPBE": 3.26}, "Si vacancy": {"r²SCAN": 7.67, "PBEsol": 7.66, "RPBE": 7.01}, "Sc antisite with a vacancy": {"r²SCAN": 13.27, "PBEsol": 12.8, "RPBE": 12.12}, "Si antisite with a vacancy": {"r²SCAN": 2.45, "PBEsol": 2.74, "RPBE": 2.28}, "divacancy": {"r²SCAN": 5.48, "PBEsol": 5.77, "RPBE": 5.06}, "Sc interstitial": {"r²SCAN": 8.97, "PBEsol": 8.53, "RPBE": 8.41}, "Si interstitial": {"r²SCAN": 3.65, "PBEsol": 3.66, "RPBE": 3.43}}, "Sc": {"set mainly, in r²SCAN at 300 °C, by the": "Si antisite with a vacancy", "activation energy, eV": {"r²SCAN": 2.46, "PBEsol": 2.74, "RPBE": 2.29, "spread": "0.45 eV, or 18% of their mean size"}, "r²SCAN prefactor, cm²/s": 3e-05, "r²SCAN activation volume, in atoms' volumes": 1.28, "log10 of D, in cm²/s": {"100 °C": {"r²SCAN": -37.6, "PBEsol": -41.5, "RPBE": -35.4, "spread": 6.1}, "300 °C": {"r²SCAN": -26.1, "PBEsol": -28.6, "RPBE": -24.6, "spread": 4.0}, "400 °C": {"r²SCAN": -22.9, "PBEsol": -25.0, "RPBE": -21.6, "spread": 3.4}}}, "Si": {"set mainly, in r²SCAN at 300 °C, by the": "Si antisite with a vacancy", "activation energy, eV": {"r²SCAN": 2.46, "PBEsol": 2.74, "RPBE": 2.29, "spread": "0.45 eV, or 18% of their mean size"}, "r²SCAN prefactor, cm²/s": 8e-06, "r²SCAN activation volume, in atoms' volumes": 1.28, "log10 of D, in cm²/s": {"100 °C": {"r²SCAN": -38.2, "PBEsol": -42.1, "RPBE": -36.0, "spread": 6.1}, "300 °C": {"r²SCAN": -26.7, "PBEsol": -29.2, "RPBE": -25.2, "spread": 4.0}, "400 °C": {"r²SCAN": -23.5, "PBEsol": -25.6, "RPBE": -22.2, "spread": 3.4}}}, "whole formula units": {"set mainly, in r²SCAN at 300 °C, by the": "Sc vacancy", "shares in that control, as d ln D / d ln(the carrier's rate)": {"Sc vacancy": 0.58, "Si interstitial": 0.42}, "activation energy, eV": {"r²SCAN": 3.56, "PBEsol": 3.67, "RPBE": 3.31, "spread": "0.35 eV, or 10% of their mean size"}, "r²SCAN prefactor, cm²/s": 0.03, "r²SCAN activation volume, in atoms' volumes": 1.08, "log10 of D, in cm²/s": {"100 °C": {"r²SCAN": -49.5, "PBEsol": -50.6, "RPBE": -46.3, "spread": 4.3}, "300 °C": {"r²SCAN": -32.8, "PBEsol": -33.4, "RPBE": -30.8, "spread": 2.6}, "400 °C": {"r²SCAN": -28.2, "PBEsol": -28.6, "RPBE": -26.5, "spread": 2.1}}}}, "along c": {"each carrier's activation energy at its limiting saddle, eV": {"Sc vacancy": {"r²SCAN": 2.87, "PBEsol": 3.2, "RPBE": 2.71}, "Si vacancy": {"r²SCAN": 4.3, "PBEsol": 4.17, "RPBE": 3.86}, "Sc antisite with a vacancy": {"r²SCAN": 11.44, "PBEsol": 10.96, "RPBE": 10.41}, "Si antisite with a vacancy": {"r²SCAN": 2.13, "PBEsol": 2.51, "RPBE": 2.0}, "divacancy": {"r²SCAN": 4.8, "PBEsol": 5.01, "RPBE": 4.41}, "Sc interstitial": {"r²SCAN": 8.14, "PBEsol": 7.61, "RPBE": 7.67}, "Si interstitial": {"r²SCAN": 3.15, "PBEsol": 3.17, "RPBE": 2.99}}, "Sc": {"set mainly, in r²SCAN at 300 °C, by the": "Si antisite with a vacancy", "activation energy, eV": {"r²SCAN": 2.13, "PBEsol": 2.51, "RPBE": 2.0, "spread": "0.51 eV, or 23% of their mean size"}, "r²SCAN prefactor, cm²/s": 3e-06, "r²SCAN activation volume, in atoms' volumes": 1.29, "log10 of D, in cm²/s": {"100 °C": {"r²SCAN": -34.3, "PBEsol": -39.4, "RPBE": -32.5, "spread": 6.9}, "300 °C": {"r²SCAN": -24.2, "PBEsol": -27.6, "RPBE": -23.1, "spread": 4.5}, "400 °C": {"r²SCAN": -21.4, "PBEsol": -24.3, "RPBE": -20.5, "spread": 3.8}}}, "Si": {"set mainly, in r²SCAN at 300 °C, by the": "Si antisite with a vacancy", "activation energy, eV": {"r²SCAN": 2.13, "PBEsol": 2.53, "RPBE": 2.0, "spread": "0.52 eV, or 24% of their mean size"}, "r²SCAN prefactor, cm²/s": 8e-07, "r²SCAN activation volume, in atoms' volumes": 1.29, "log10 of D, in cm²/s": {"100 °C": {"r²SCAN": -34.9, "PBEsol": -40.0, "RPBE": -33.1, "spread": 6.9}, "300 °C": {"r²SCAN": -24.8, "PBEsol": -28.2, "RPBE": -23.7, "spread": 4.5}, "400 °C": {"r²SCAN": -22.0, "PBEsol": -24.8, "RPBE": -21.1, "spread": 3.7}}}, "whole formula units": {"set mainly, in r²SCAN at 300 °C, by the": "Sc vacancy", "activation energy, eV": {"r²SCAN": 2.89, "PBEsol": 3.2, "RPBE": 2.72, "spread": "0.48 eV, or 16% of their mean size"}, "r²SCAN prefactor, cm²/s": 0.0007, "r²SCAN activation volume, in atoms' volumes": 1.2, "log10 of D, in cm²/s": {"100 °C": {"r²SCAN": -42.1, "PBEsol": -44.9, "RPBE": -39.9, "spread": 5.0}, "300 °C": {"r²SCAN": -28.6, "PBEsol": -29.9, "RPBE": -27.1, "spread": 2.8}, "400 °C": {"r²SCAN": -24.8, "PBEsol": -25.7, "RPBE": -23.5, "spread": 2.2}}}}}}, "for reference, copper, calculated alike": {"set mainly, in r²SCAN at 300 °C, by the": "Cu vacancy", "activation energy, eV": {"r²SCAN": 1.96, "PBEsol": 2.07, "RPBE": 1.68, "spread": "0.39 eV, or 20% of their mean size"}, "r²SCAN prefactor, cm²/s": 0.05, "r²SCAN activation volume, in atoms' volumes": 0.83, "log10 of D, in cm²/s": {"100 °C": {"r²SCAN": -27.8, "PBEsol": -29.3, "RPBE": -24.1, "spread": 5.2}, "300 °C": {"r²SCAN": -18.6, "PBEsol": -19.5, "RPBE": -16.1, "spread": 3.4}, "400 °C": {"r²SCAN": -16.0, "PBEsol": -16.8, "RPBE": -13.9, "spread": 2.9}}}, "doubts": ["Some of these results are doubtful; see the notes after them."], "notes_on_the_results": {"doubts": ["For the Si vacancy: The potential's search left paths untried or unsettled that might be lower along a and along b.", "For the Si antisite with a vacancy: The potential's search left paths untried or unsettled that might be lower."]}}